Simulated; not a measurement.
{"reaction": "RhCl3 + SiF2 → Rh(SiClF2)Cl2", "what": "Insertion in the gas: SiF2 inserts into the Rh–Cl bond.", "about": "One reaction of two uncharged molecules in the gas. The first is a precursor for atomic layer or chemical vapour deposition, a fragment of one or the product of its earlier exchanges, and the other a co-reactant, etchant, by-product or radical that it may meet. Such reactions run where doses overlap, and are only analogues of those on a surface. The reaction was listed by rule, so the same pair may react faster in another way, and its molecules may never have been made. Each is taken as a monomer, though some, such as BH3 and many of Al's, dimerise. Formulas show which atoms are joined, and no multiple bonds.", "method": {"program": "PySCF 2.15.1, in Gaussian basis sets with density fitting. Elements beyond Kr have scalar-relativistic core potentials, and lighter ones no relativity.", "search": "The learned potential OrbMol-v2 searched each molecule's shapes, conformers and spins. It sought the path from random guesses with the bonds half made, and by drawing the free molecules together, and followed each saddle down on both sides. Isomers of one complex are taken to interconvert freely.", "structures": "The lowest few forms of each molecule and the lowest path's saddles were relaxed in ωB97X-D3(BJ), in def2-TZVP with def2-SVP on C and H. So were that path's intermediates, and the reactants' complex and the deepest one where the potential binds them by over 34 kJ/mol, in one whole spin. That functional also gave the harmonic vibrations (by finite differences), the dipoles, the Mayer bond orders and the Hirshfeld charges, whose free atoms are spherical, spin-restricted Hartree–Fock ones.", "energies": "Single points on those structures in def2-TZVPD, with no counterpoise correction. ωB97M-V is the main method, and each molecule has the spin that is lowest in it. Open shells are unrestricted, and so is a singlet saddle, pair's complex or molecule with a partly filled d shell, where ωB97X-D3(BJ) finds that lower. Those states were tested for stability only in that functional, from which the others start. The d⁰ molecules of Cr, Ru and Os were tested too, unless a doubt says otherwise, but are taken as open shells only where all four functionals prefer that by 8 kJ/mol or more, since exact exchange favours it. Other singlet molecules are restricted and untested. r²SCAN has no exact exchange, and usually puts barriers too low. Spin–orbit coupling is left out, but for the levels of free O, OH and halogen atoms, which are from separate first-order PBE0 runs in our DFT code.", "CCSD(T)": "On restricted Hartree–Fock orbitals with a frozen core, in def2-TZVPP, plus MP2's change on going to def2-QZVPP. It isn't extrapolated to a complete basis. Transition metals' outer s and p shells, and the d shells of Ga to Br and In to I, are correlated in these valence bases with no counterpoise correction, which overbinds their saddles and complexes (by up to 26 kJ/mol, or 39%, in a few tests in MP2).", "thermal_terms": "Ideal gases at 1 bar, of rigid rotors with unscaled harmonic vibrations, each in one conformer. The entropy of modes under about 100 cm⁻¹ is damped by Grimme's formula. All the methods share these terms.", "rates": "Transition-state theory from the free reactants over each saddle, with Eckart's tunnelling. That is in series with their meeting, as hard spheres 5 Å across, and with the products' parting, by detailed balance with such a meeting (or for a single product, with its falling apart at kT/h). They're forward rates, in the limit of high pressure, with any complex in a steady state. An error of 10 kJ/mol changes one eightfold at 300 °C. The shared entropies' error can be tenfold too, and isn't in the spread."}, "known_errors": ["Against measurements on small molecules, ωB97M-V missed three of our five marks. Its reaction enthalpies are off by 7 kJ/mol on average (8%) in 27 cases with no transition metal, which passed, and by 20 (24%) in 14 with one, which missed. Its 16 rates of abstraction are off threefold on average, which passed. Its 12 other rates are off twentyfold, and their changes between like cases by 106%, which missed. The worst are its only two of transition metals: Ti(NMe2)4 with NH3 is ten million times too slow, for no known reason, and Fe(CO)4 with H2, which changes spin, 20,000 times too fast. Its 20 activation energies are off by 7 kJ/mol (42%), which missed. In that order CCSD(T), which lacks that Ti case, is off by 6%, 16%, elevenfold, eightfold and 21%. Four more cases have no calculated rate. Nearly all the rates are of silanes and germanes, and none is of Mo, W, Ru, Rh or Ir, nor of an exchange between centres, a silylation, an addition to an oxo or a transfer of O.", "In 47 random cases with a rate, most of them small, a separate search from other random starts gave one over ten times higher in 1 (2%), by 300,000 times, and over ten times lower in 2.", "DFT refines only the potential's lowest saddle for a stage, unless that fails. "], "molecules": {"RhCl3": {"spin": "singlet", "other_spins_over_it_kJ_mol": {"triplet": {"ωB97M-V": 8.6, "PW6B95-D3(BJ)": -3.1, "PBE0-D3(BJ)": -10.5, "r²SCAN-D4": -22.6}, "quintet": {"ωB97M-V": 30.4, "PW6B95-D3(BJ)": 22.2, "PBE0-D3(BJ)": 11.1, "r²SCAN-D4": -10.9}}, "reacting_bonds": ["Rh–Cl 2.16 Å, order 1.09"], "charges_e": ["Rh +0.47"], "dipole_D": 2.44, "symmetry_number": 3}, "SiF2": {"spin": "singlet", "dipole_D": 1.09, "symmetry_number": 2}, "Rh(SiClF2)Cl2": {"spin": "triplet", "other_spins_over_it_kJ_mol": {"singlet": {"ωB97M-V": 0.8, "PW6B95-D3(BJ)": 4.7, "PBE0-D3(BJ)": 10.2, "r²SCAN-D4": 16.4}}, "reacting_bonds": ["Rh–Si 2.30 Å, order 0.97", "Si–Cl 2.01 Å, order 1.25"], "charges_e": ["Rh +0.38", "Si +0.38"], "dipole_D": 1.42, "symmetry_number": 1}}, "the_parted_bond_in_the_product": "Rh–Cl 3.54 Å, order 0.05", "reaction_enthalpy_at_298_K_kJ_mol": {"ωB97M-V": -305.9, "PW6B95-D3(BJ)": -309.4, "PBE0-D3(BJ)": -327.4, "r²SCAN-D4": -337.0, "CCSD(T)": -311.6, "range": "31.1 kJ/mol, 10% of their mean size", "signs": "agree"}, "of_which_zero_point_kJ_mol": 8.1, "reaction_entropy_at_298_K_J_mol_K": -151.5, "ωB97M-V_reaction_free_energy_at_1_bar_kJ_mol": {"100 °C": -248.8, "200 °C": -233.0, "300 °C": -217.3, "400 °C": -201.7}, "paths": [{"whole_spin": "singlet", "tries": 64, "path": "The lowest found. A lower one may exist.", "stages": [{"no_barrier": "On the potential the free reactants can fall together into the product with no barrier. ωB97X-D3(BJ) single points at 26 places on that approach, from +1 to -348 kJ/mol over those molecules in their lowest spins, show none over 4 kJ/mol, though one between two of them wouldn't show, and that functional and basis tend to bind more than ωB97M-V does."}], "lowest_complexes_found": [{"what": "the reactants' complex", "enthalpy_over_the_free_reactants_at_298_K_kJ_mol": {"ωB97M-V": -58.6, "PW6B95-D3(BJ)": -53.9, "PBE0-D3(BJ)": -51.6, "r²SCAN-D4": -53.0, "range": "7.0 kJ/mol, 13% of their mean size", "signs": "agree"}, "entropy_at_298_K_J_mol_K": -158.4, "parting": ["Rh–Cl 2.20 Å, order 0.93"], "forming": ["Rh–Si 3.19 Å, order 0.05", "Si–Cl 2.63 Å, order 0.35"], "other_bonds_between_the_two": ["Rh–F 2.17 Å, order 0.23"], "charge_on_the_first_reactants_atoms_e": 0.07}]}, {"whole_spin": "triplet", "tries": 64, "path": "The lowest found, which DFT didn't confirm whole, so it has no rate. A lower one may exist.", "stages": [{"no_saddle_in_DFT": "On the potential the free reactants can fall together into the product with no barrier. ωB97X-D3(BJ) single points at 23 places on that approach, from +0 to -348 kJ/mol over those molecules in their lowest spins, rise by 16 kJ/mol, so there may be a barrier of up to about that, but a search from their top found no saddle of this reaction."}]}], "rates": {"whole_spin": "singlet", "no_saddle": "The methods enter only by the reaction's free energy, so their agreement says nothing of the rate's error.", "°C": [100, 200, 300, 400], "log10_rate_constant_cm3_per_molecule_and_s": {"hard spheres": [-9.5, -9.5, -9.4, -9.4]}, "ωB97M-V_log10_chance_per_collision": [0.0, 0.0, 0.0, 0.0], "ωB97M-V_limited_at_300_°C_by": "the reactants' meeting, so this is only a ceiling, and the need to line up can make the real rate far lower"}, "doubts": ["A single product has to lose its energy in collisions, so at a reactor's low pressure the rate can be far lower, or the product may fall apart in another way.", "Some of these results are doubtful; see the notes after them."], "notes_on_the_results": {"doubts": ["RhCl3 is lower as a triplet in PW6B95-D3(BJ) (3 kJ/mol) and PBE0-D3(BJ) (10 kJ/mol) and r²SCAN-D4 (23 kJ/mol), but every method's values are for the singlet.", "RhCl3 is lower as a quintet in r²SCAN-D4 (11 kJ/mol), but every method's values are for the singlet.", "CCSD(T) is unsure for Rh(SiClF2)Cl2, whose T1 diagnostic is 0.047.", "The rate is the singlet path's, which the products in their lowest spins can reach only by a change of spin. That crossing wasn't calculated, and can make it far slower, unless they can first form in that spin at little cost."]}, "run_times": ["search over shapes, conformers and spins, with the learned potential OrbMol-v2, 3 runs (3 to 7 atoms): 10 to 30 s each on 4 vCPUs (AMD EPYC).", "ωB97X-D3(BJ) relaxations and vibrations, and single points in four functionals, in PySCF, 2 runs (4 to 7 atoms): 2,170 to 7,534 s each on 16 vCPUs (AMD EPYC, Intel Xeon).", "ωB97X-D3(BJ) relaxations and vibrations, and single points in four functionals, in PySCF (3 atoms): 40 s on 4 vCPUs (AMD EPYC).", "search for a reaction's path, with the learned potential OrbMol-v2, 2 runs (7 atoms): 88 to 147 s each on 16 vCPUs (AMD EPYC).", "ωB97X-D3(BJ) single points along a path, in PySCF (7 atoms): 711 s on 8 vCPUs (AMD EPYC).", "ωB97X-D3(BJ) relaxation of a complex, its vibrations, and single points in four functionals, in PySCF (7 atoms): 674 s on 8 vCPUs (AMD EPYC).", "ωB97X-D3(BJ) single points along a path, and a saddle search from its top, in PySCF (7 atoms): 5,609 s on 8 vCPUs (AMD EPYC).", "CCSD(T) in a triple-zeta basis, and MP2 in that and a quadruple-zeta one, in PySCF (4 atoms): 411 s on 8 vCPUs (AMD EPYC).", "CCSD(T) in a triple-zeta basis, and MP2 in that and a quadruple-zeta one, in PySCF (3 atoms): 43 s on 4 vCPUs (AMD EPYC).", "search for forms with a further donor on the metal, with the learned potential OrbMol-v2 (7 atoms): 24 s on 8 vCPUs (AMD EPYC).", "CCSD(T) in a triple-zeta basis, and MP2 in that and a quadruple-zeta one, in PySCF (7 atoms): 13,543 s on 16 vCPUs (Intel Xeon)."]}